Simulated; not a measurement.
{"formula": "Sc5Zr3", "space_group": "Pmn2_1", "property": "orbital make-up of the electronic states", "method": {"name": "r²SCAN, with Löwdin's projections of the states", "program": "our DFT code", "known_error": "In our tests on 61 crystals, our DFT code and VASP agreed within 0.05 eV on a centre and 1 point on a share nine times in ten, but another choice of orbitals often changes a share by 10 to 60% of itself, and typically moves a centre by 0.1 eV, or by 0.3 for an early metal's d and 0.7 for a metal's p."}, "notes": ["Our DFT code projects the states on free atoms' orbitals, made orthogonal by Löwdin's method, and our own script averages over energy, so counts and shares are approximate.", "A shell's centre is the mean energy of the middle 80% of its filled states, over all its element's atoms, and its marks are the means around their 10% and 90% points. Its count includes its share of the bonds, so a formally empty shell has one too.", "Energies are from the Fermi level, and states are counted down to −17 eV. A shell may have gaps between its marks, so its centre is a mean and needn't be a level. Weight in a distant band can pull a mark far out, and the centre too.", "Densities of states are of both spins, and are converged to about 5%, except beside narrow peaks and in dips. Those at the Fermi level are averaged over about 0.1 eV, so beside a steep edge they take in its tail.", "The rest of the states lies in shells that aren't named, such as most elements' outer s, or in no orbital, as between the atoms. Most metals' empty p shells aren't projected on, so their neighbours' counts and shares take in part of that weight.", "The d shell of Sc is wide enough to take in part of the neighbours' states, so its weight in the filled states and at the Fermi level can be too high."], "caution": "The crystal's structure or ground state is in some doubt; see the notes after the results.", "values": {"filled_shells": {"Sc 3d": {"electrons_per_atom": 1.8, "centre_eV": -0.93, "lower_mark_eV": -2.1, "upper_mark_eV": -0.2}, "Zr 4d": {"electrons_per_atom": 3.2, "centre_eV": -1.12, "lower_mark_eV": -2.2, "upper_mark_eV": -0.2}}, "states_at_the_fermi_level_per_eV_per_atom": 1.23, "mean_states_per_eV_per_atom_in_ranges_from_the_fermi_level": {"−1.5 to 0 eV": 1.29, "−0.3 to 0 eV": 1.44, "0 to 0.3 eV": 1.02, "0 to 1.5 eV": 1.4}, "shares_at_the_fermi_level_percent": {"Sc 3d": 52, "Zr 4d": 34, "the rest": 14}, "states_at_the_fermi_level_per_eV_per_atom_of_its_element": {"Sc 3d": 1.03, "Zr 4d": 1.12}}, "structure": {"cell": {"a": 10.286, "b": 6.629, "c": 5.673}, "sites": [["Sc", "2a", 0, 0.1223, 0], ["Sc", "2a", 0, 0.3699, 0.4888], ["Sc", "2a", 0, 0.6334, 0.9885], ["Sc", "4b", 0.2446, 0.6298, 0.3362], ["Zr", "2a", 0, 0.8825, 0.4989], ["Zr", "4b", 0.2506, 0.1165, 0.326]], "relaxed_in": "r²SCAN", "starting_structure": "a guess, made by putting other elements into another crystal's structure, and relaxing or resizing it with learned potentials"}, "ground_state": {"method": "r²SCAN", "program": "our DFT code", "energy_above_hull_meV_per_atom": 18, "magnetic_order": "antiferromagnetic", "kind_of_order_is_decided_in_this_method": false}, "notes_on_the_results": {"notes": ["Within 1.5 eV of the Fermi level the density of states, per eV and atom and averaged over about 0.1 eV, is highest (2.17) at the upper end of that range. Within 1.5 eV of the Fermi level it is lowest (0.80) at +0.30 eV.", "The remaining notes are on the crystal's structure and ground state.", "The magnetic order is undecided, since the lowest states are too close to rank with confidence. DFT often gives a metal weak moments that the real one lacks, so this one's may not be real."]}, "run_times": {"this_property": ["Our DFT code, r²SCAN single point with density of states (32 atoms, 96 k-points, 432-point k-mesh for the density of states, spin-polarised): 32 min on 16 vCPUs (AMD EPYC)."]}}